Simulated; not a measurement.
{"property": "local vibrational modes of a defect", "host": "hexagonal La₂O₃", "formula": "La2O3", "defect": "Zr on a site of La paired with an interstitial O", "symbol": "Zr_La–O_i", "charge": "+1", "space_group_of_the_host": "P-3m1", "series": ["Local modes of an interstitial O paired with another defect, in hexagonal La₂O₃", "Local modes of Zr_La–O_i in hexagonal La₂O₃, by charge", "Local modes of Zr_La–O_i(+1) across hosts"], "method": "Every value is calculated by DFT, and not measured, in the plane-wave PAW program VASP 6.6.1, and is in the meta-GGA r²SCAN unless it's under another method's name. The cell has 70 sites, on the lattice of r²SCAN in our DFT code, with one mean-value k-point, a cutoff of 500 eV and the PAW files La_GW, O_GW_new and Zr_sv_GW. Its charge has a uniform background, and its forces no correction for that. Each run began with a rough one in PBEsol, from neutral atoms, whose mismatch in charge can set off a BRMIX warning there. The form and spin that it starts from were the lowest at this charge in HSE06, in a search of many sites, shapes and spins in our DFT code, on an earlier build, in which this charge is stable for some Fermi levels. That leaves out states whose carrier spreads into the host's bands. Such a search misses a lower form in about 4% of cases. r²SCAN relaxed that start, and moved the light atom (O#1) by ±0.02 Å along three axes. The other force constants began as the perfect supercell's in r²SCAN, with guessed springs for new bonds. Those that a local mode needs were then calculated, by further moves along it, until at least 95% of it lay along calculated moves. That analysis is by our own code. To compare methods, the screened hybrid HSE06 and the GGAs PBEsol and RPBE were each set to relax the defect in that cell, and to move it there along the highest of those modes, up to three (only the highest of a degenerate set), allowing for a small change in their shape. All keep that one lattice. Each method's own would change its values. There is no dispersion term, spin–orbit coupling, temperature or zero-point expansion of the lattice.", "lab_check": "For modes of heavier atoms, r²SCAN passed a check against 45 measured lines in semiconductors, with none in an oxide. It found no mode for one. Its harmonic values of the rest were 2.0% off on average and 9% at worst, and its changes between defects in one host were 8% off, with the right sign in 269 of the 270 that were over 3%. HSE06 was about 2% off, and PBEsol and RPBE 3 to 4% too low. Over both H and heavier atoms, 45 isotope shifts were 4.6% off. Most of the measured lines were read in abstracts, reviews and tables, and no mode in a gap of the host's bands was among them.", "known_error": "In 95 defects in oxides, nitrides and other crystals with wide gaps, a cell of about twice this size changed local modes by 0.5% on average and 2.6% at most, but for one that relaxed otherwise. A 2×2×2 k-mesh changed those of about 120 defects by 0.2% on average and 3% at most. Harder PAW files at 950 eV changed 115 defects' modes by 0.5% on average and 7% at most. Moving every atom changed three defects' by at most 0.2%. A mode near a band's edge can count as local in one cell and not in another, and one can be missed if it's weakly localised, above all in a gap, or if it lies mostly on a displaced neighbour. Under 1,000 cm⁻¹ HSE06's values, which come from its forces, are now and then rough. ", "definitions": "A local mode here lies outside the perfect crystal's phonon bands (over 1% above their top, or in a gap and 2.5% clear of them), and has at least 30% of its kinetic energy on the light atoms and their neighbours. The defect's other atoms may have modes of their own, which are given apart, and only where they were calculated and lie over 2% above the bands. The point group is that of the atoms within about 3 Å of the defect, to 0.05 Å. Modes that it makes degenerate are given as one, at their mean, since the cell's shape and its k-points can split them, and can lower the point group too. Wavenumbers are harmonic unless they're called anharmonic, and are for each element's commonest isotope. Whether a mode shows in infrared absorption or Raman scattering isn't calculated. A light atom's force constants and own wavenumbers are with every other atom held, along its three principal axes, and aren't lines of a spectrum. Its quartiles are those of the wavenumbers among which its kinetic energy along that axis is shared once all atoms move. Inside the host's bands these are rough, since they rest mostly on the perfect crystal's force constants, and are no sharp lines. A small v is a vacancy.", "structure_in_r²SCAN": {"shape": "One Zr lies 0.40 Å from a 7-fold site of La, with 6 O at 2.07 to 2.27 Å. One O lies 0.88 Å from a 6-fold site of O, with 1 O at 1.46 Å, 1 Zr at 2.27 Å and 3 La at 2.48 to 3.15 Å. Those two atoms are 2.27 Å apart.", "point_group": "C1", "atoms_Å": {"O#1": "0.000 0.000 0.000", "O#2": "-1.128 -0.417 -0.828", "Zr#3": "1.411 -1.160 1.340", "La#4": "-0.691 2.130 1.074", "La#5": "1.255 0.923 -2.008", "La#6": "-2.650 -1.354 1.037"}, "largest_force_left_eV/Å": 0.008}, "electrons_in_r²SCAN": {"net_spin_μB": 0, "least_gap_within_one_spin_at_the_k_point_eV": 4.25, "energies_of_other_net_spins_above_it_unrelaxed_eV": {"2 μB": 4.08}}, "top_of_the_host's_phonon_bands_in_r²SCAN": "552 cm⁻¹, from the force constants of a perfect cell of 120 sites. Those lack the long-range field of the longest longitudinal optical waves, which may lie higher, or in a gap. Without that field a gap among the optical bands can also close, and a mode in it then isn't listed.", "local_modes": [{"r²SCAN_wavenumber_cm⁻¹": 917, "degeneracy": 1, "lies": "66% above the host's phonon bands", "motion": "It mainly stretches O#2–O#1.", "shares_of_its_kinetic_energy": {"O#1": 0.52, "O#2": 0.48}, "moves_for_a_longest_of_1": {"O#1": "0.78 0.24 0.58", "O#2": "-0.75 -0.26 -0.55"}, "changes_of_bonds_with_those_moves": {"O#1–O#2": 1.96, "O#1–Zr#3": -0.72, "O#1–La#4": -0.25, "O#1–La#6": 0.56}, "direction_of_O#1's_move": "54° from the c axis", "isotopes_in_r²SCAN": [{"change": "¹⁸O in place of ¹⁶O at O#1", "wavenumber_cm⁻¹": 891, "shift_cm⁻¹": -26.6}, {"change": "¹⁸O in place of ¹⁶O at O#2", "wavenumber_cm⁻¹": 892, "shift_cm⁻¹": -24.8}], "by_method_cm⁻¹": {"r²SCAN": 917, "HSE06": 1008, "PBEsol": 887, "RPBE": 870}, "methods'_range_as_%_of_their_mean": 14.9}], "modes_above_the_bands_on_the_defect's_other_atoms": [{"r²SCAN_wavenumber_cm⁻¹": 614, "atom_with_the_largest_share": "O (27%), 2.4 Å from the nearest light atom, with Zr at 2.07 Å, La at 2.37 Å, La at 2.40 Å, O at 2.44 Å, La at 2.53 Å, O at 2.64 Å, O at 2.83 Å, O at 2.84 Å and O at 2.87 Å"}], "light_atoms_in_r²SCAN": [{"atom": "O#1", "neighbours_Å": {"O#2": 1.46, "Zr#3": 2.266, "La#4": 2.484, "La#5": 2.541, "La#6": 3.151}, "principal_axes": [{"axis": "-0.77 -0.22 -0.60", "force_constant_eV/Å²": 27.8, "own_wavenumber_cm⁻¹": 687, "quartiles_cm⁻¹": [280, 920, 920]}, {"axis": "0.07 -0.96 0.26", "force_constant_eV/Å²": 8.93, "own_wavenumber_cm⁻¹": 390, "quartiles_cm⁻¹": [380, 380, 430]}, {"axis": "-0.64 0.16 0.75", "force_constant_eV/Å²": 5.1, "own_wavenumber_cm⁻¹": 295, "quartiles_cm⁻¹": [280, 290, 290]}]}], "bonds_by_method_Å": {"O#1–O#2": {"r²SCAN": 1.46, "HSE06": 1.434, "PBEsol": 1.458, "RPBE": 1.472}}, "host_crystal": {"primitive_cell_Å": ["3.9352 0.0000 0.0000", "-1.9676 3.4080 0.0000", "0.0000 0.0000 6.1270"], "supercell_matrices": {"70 sites": [[2, -1, 0], [-1, -3, -1], [1, 3, -1]]}}, "run_times": ["r²SCAN relaxation, force constants and local modes, in VASP, in the small cell (71 atoms): 6,272 s on 16 vCPUs (Intel Xeon).", "HSE06 relaxation and displacements, in VASP, in the small cell (71 atoms): 5,475 s on 32 vCPUs (AMD EPYC).", "PBEsol relaxation and displacements, in VASP, in the small cell (71 atoms): 1,492 s on 16 vCPUs (Intel Xeon).", "RPBE relaxation and displacements, in VASP, in the small cell (71 atoms): 1,454 s on 16 vCPUs (AMD EPYC).", "r²SCAN single point at another spin, in VASP, in the small cell (71 atoms): 745 s on 16 vCPUs (AMD EPYC)."]}